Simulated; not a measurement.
{"formula": "LaRhF7", "space_group": "P2_1/c", "property": "effective masses", "method": {"name": "r²SCAN without spin–orbit coupling or phonons, as the bare bands' conductivity masses, averaged over each edge's carriers at 300 K", "program": "The DFT code and BoltzTraP2 26.3.1"}, "notes": ["A carrier's mass is the harmonic mean over directions.", "The distance to the next band is the least at one k-point, among the states within 0.1 eV of the edge.", "The moments are held in their order, which a real crystal may have lost at 300 K. Another order, even of nearly the same energy, can halve or double a heavy mass.", "Values are capped at 50 mₑ. A heavier mass is only rough, and the interpolation's noise can make it far too light.", "Coordinates of k are in the reciprocal axes of the conventional cell.", "The remaining notes are on the crystal's structure and ground state.", "r²SCAN can choose the wrong magnetic order, or give one to a crystal that really has none."], "caution": "Some of these results are doubtful; see the notes after them.", "values": {"electron_mass_mₑ": "over 50", "electron_masses_by_direction_mₑ": {"along b": "over 50", "at 5° from [101]": "over 50", "at 14° from [10−1]": "over 50"}, "electron_density_of_states_mass_mₑ": 38, "effective_density_of_conduction_states_at_300_K_per_cm3": 6e+21, "conduction_bottom_at": "zone-boundary point k = (0, 0.5, 0.5)", "distance_to_the_next_conduction_band_of_its_spin_eV": 0.0, "hole_mass_mₑ": 20, "hole_masses_by_direction_mₑ": {"along b": 8.1, "at 14° from the normal to the ab plane": 40, "at 14° from a": "over 50"}, "hole_density_of_states_mass_mₑ": 16, "effective_density_of_valence_states_at_300_K_per_cm3": 1.7e+21, "valence_top_at": "zone-boundary point k = (0.5, 0.5, 0)", "distance_to_the_next_valence_band_of_its_spin_eV": 0.0}, "structure": {"cell": {"a": 9.253, "b": 5.559, "c": 12.476, "beta": 118.54}, "sites": [["La", "4e", 0.1912, 0.246, 0.2663], ["Rh", "4e", 0.2727, 0.7452, 0.0429], ["F", "4e", 0.0403, 0.7421, 0.9522], ["F", "4e", 0.04, 0.6075, 0.7313], ["F", "4e", 0.2585, 0.5587, 0.1696], ["F", "4e", 0.2689, 0.0299, 0.125], ["F", "4e", 0.2809, 0.0431, 0.4638], ["F", "4e", 0.29, 0.5647, 0.4185], ["F", "4e", 0.4944, 0.2335, 0.3647]], "relaxed_in": "r²SCAN", "starting_structure": "a guess, made by putting other elements into another crystal's structure, and relaxing or resizing it with learned potentials"}, "ground_state": {"method": "r²SCAN", "program": "dft", "energy_above_hull_meV_per_atom": 0, "magnetic_order": "antiferromagnetic"}, "notes_on_the_results": {"notes": ["The conduction band comes within 0.02 eV of its bottom at the zone-boundary point k = (0.5, 0.5, 0) too.", "Electrons, whose edge lies at the zone-boundary point k = (0, 0.5, 0.5): 1100 mₑ along b, 1600 at 5° from [101] and 8100 at 14° from [10−1], with a harmonic mean of 1800. Their band comes within 0.02 eV of that edge at the zone-boundary point k = (0.5, 0.5, 0), where the gap counts as direct. Their density-of-states mass, with all bands and valleys, is 38.3 mₑ. Two bands of one spin meet at the edge, to within 5 meV.", "Holes, whose edge lies at the zone-boundary point k = (0.5, 0.5, 0): 8.08 mₑ along b, 40.0 at 14° from the normal to the ab plane and 210 at 14° from a, with a harmonic mean of 19.5. Their density-of-states mass, with all bands and valleys, is 16.4 mₑ. Two bands of one spin meet at the edge, to within 5 meV.", "The gap of these bands, 0.57 eV, is well under HSE06's, 2.39, so their edges may be other states than the real ones, or have other shapes.", "The remaining notes are on the crystal's structure and ground state.", "Without a U, the gap in r²SCAN of a compound with moments on an open d shell can be several times too narrow.", "The ground state leaves out spin–orbit coupling, which is strong on Rh, and can change or remove the moments, and with them the order and any gap."], "on_the_method": {"known_error": "We have no test on magnets or on bands as narrow as its electrons' and holes', whose masses depend strongly on the functional, and whose real carriers often hop as small polarons."}}, "run_times": {"this_property": ["r²SCAN single point with band energies, 7 runs (36 atoms, 72 k-points, spin-polarised): from 59 s (bands at 1 k-point) to 4.6 min (bands at 160 k-points) on 16 vCPUs (AMD EPYC), summing to 23 min.", "BoltzTraP2, band interpolation and Boltzmann transport (36 atoms, 20 bands, 109 irreducible k-points): 5 s on 4 vCPUs (AMD EPYC).", "Together these used 6.0 vCPU-hours."]}}